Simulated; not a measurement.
{"formula": "Sr2PdF6", "space_group": "Cmce", "property": "elastic stiffness", "method": {"name": "r²SCAN, from the stresses under strains of about 1% with the atoms relaxed, at 0 K", "program": "dft", "known_error": "In our tests of r²SCAN on semiconductors and insulators without moments, the bulk modulus was typically 6% from the measured one (167 crystals), and the shear modulus 4%, mostly too high (57)."}, "notes": ["The constants are the independent ones, in Voigt's notation, with x along a and y in the plane of a and b.", "The first three moduli are a polycrystal's, as Hill's means of Reuss's and Voigt's bounds, and they give the sound speeds and the Debye temperature. The hydrostatic bulk modulus is a single crystal's, in the limit of zero pressure. The minimum conductivity is Cahill's estimate of what vibrations alone would carry in the same solid fully disordered, at high temperature, and isn't the crystal's.", "An elastically stable crystal can still have unstable vibrations.", "The remaining notes are on the crystal's structure and ground state.", "In our tests on compounds of Rh, Ir, Pd, Pt or Au with oxygen or a halogen, the gap in r²SCAN was typically 30 to 50% narrower than HSE06's, which may itself be too wide."], "values": {"bulk_modulus_GPa": 72.4, "shear_modulus_GPa": 27.7, "young_modulus_GPa": 73.6, "poisson_ratio": 0.33, "elastically_stable": true, "elastic_constants_GPa": {"C11": 128, "C12": 55.3, "C13": 55.2, "C22": 97.7, "C23": 55.8, "C33": 98.4, "C44": 32.9, "C55": 27.2, "C66": 27.4}, "density_g_per_cm3": 4.7, "hydrostatic_bulk_modulus_GPa": 71.9, "bulk_modulus_bounds_GPa": [71.9, 73.0], "shear_modulus_bounds_GPa": [27.3, 28.0], "universal_anisotropy_index": 0.15, "bulk_over_shear_modulus": 2.62, "young_moduli_along_x_y_z_GPa": [88.3, 60.1, 60.8], "linear_compressibilities_along_x_y_z_per_TPa": [3.19, 5.39, 5.31], "longitudinal_sound_speed_km_per_s": 4.82, "transverse_sound_speed_km_per_s": 2.43, "mean_sound_speed_km_per_s": 2.72, "debye_temperature_K": 325, "minimum_lattice_thermal_conductivity_W_per_m_K": 0.86}, "structure": {"cell": {"a": 16.567, "b": 5.811, "c": 5.806}, "sites": [["Sr", "8d", 0.3362, 0, 0], ["Pd", "4a", 0, 0, 0], ["F", "8e", 0.25, 0.2417, 0.25], ["F", "16g", 0.0861, 0.1673, 0.8322]], "relaxed_in": "r²SCAN", "starting_structure": "a guess, made by putting other elements into another crystal's structure, and relaxing or resizing it with learned potentials"}, "ground_state": {"method": "r²SCAN", "program": "dft", "energy_above_hull_meV_per_atom": 1, "magnetic_order": "none"}, "run_times": {"this_property": ["r²SCAN relaxation in a fixed cell for the elastic constants, 7 runs (18 atoms, 75 k-points): from 8 s (1 step) to 18 s (4 steps) on 16 vCPUs (AMD EPYC), summing to 1.7 min."]}}